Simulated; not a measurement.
{"formula": "Ca8AuAs5", "space_group": "I-4", "property": "band gap", "method": {"name": "HSE06, without phonons or spin–orbit coupling, but for the values that name the coupling", "program": "dft", "known_error": "In our tests on 150 semiconductors to which it gave 1 to 4 eV, HSE06 missed the measured gap by 0.3 eV on average, and was up to about 1 eV too narrow in ionic ones."}, "notes": ["HSE06's band edges were sought on its k-mesh, at points where the ground state's bands lie at or near their edges, and where its own levels pointed to a narrower gap. So a place that symmetry doesn't fix is usually taken from those bands, and is only rough.", "The change that spin–orbit coupling makes to the gap is from HSE06 made self-consistent with it.", "In our tests on 16 gaps under 4 eV, HSE06 with the coupling was 0.2 eV narrower than measured on average, and it can be 1 eV narrower in an ionic crystal.", "Coordinates of k are in the reciprocal axes of the conventional cell."], "values": {"band_gap_eV": 1.46, "gap_type": "indirect", "valence_top_at": "Γ", "conduction_bottom_at": "near k = (0.54, 0.04, 0.28)", "least_direct_gap_eV": 1.67, "least_direct_gap_at": "near k = (0.5, 0, 0.22)", "band_gap_with_spin_orbit_eV": 1.15, "least_direct_gap_with_spin_orbit_eV": 1.39}, "structure": {"cell": {"a": 8.938, "c": 8.854}, "sites": [["Ca", "8g", 0.0729, 0.3324, 0.9462], ["Ca", "8g", 0.072, 0.1877, 0.3161], ["Au", "2a", 0, 0, 0], ["As", "2c", 0, 0.5, 0.25], ["As", "8g", 0.1342, 0.2514, 0.6315]], "relaxed_in": "r²SCAN+rVV10", "starting_structure": "a guess, made by putting other elements into another crystal's structure, and relaxing or resizing it with learned potentials"}, "ground_state": {"method": "r²SCAN+rVV10", "program": "dft", "energy_above_hull_meV_per_atom": 0, "band_gap_eV": 1.18, "band_gap_with_spin_orbit_eV": 0.87, "magnetic_order": "none"}, "run_times": {"this_property": ["HSE06 single point with band energies, 2 runs (14 atoms): 25 s (16 k-points, bands at 3 k-points) and 43 s (45 k-points, bands at 7 k-points) on 16 vCPUs (AMD EPYC).", "HSE06+SOC single point with band energies (14 atoms, 16 k-points, bands at 3 k-points): 2.1 min on 32 vCPUs (AMD EPYC).", "Together these used 87 vCPU-minutes."]}}